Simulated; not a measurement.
{"material": "R-3m Sr₂NBr(10-14) on P6₃/mmc AgAlO₂(10-10)", "family": "junctions of semiconductors and insulators", "design": {"substrate": "AgAlO2", "film": "Sr2NBr", "fit": 1}, "method": "One abrupt interface between two stoichiometric slabs in vacuum, at 0 K, with the film strained to the substrate. Indices are on the axes of each space group's standard setting. Each crystal was relaxed beforehand in r²SCAN+rVV10 in VASP. The learned potential PET-MAD ranked its faces and endings, and with D3 chose the arrangement, and but for magnetic metals and some other magnets set the film's thinning and inner displacements and each slab's far face, which DFT holds as they are. r²SCAN+rVV10 in our DFT code (PAW, 480 eV, dipole correction) relaxed up to 6 Å on each side of the interface, and the same atoms of each slab alone, for up to three pairs of endings. The values are those of the pair with the highest work of separation less the cost of its two cuts, which is the potential's less what the bare slabs gain in DFT. Band edges are those of the unstrained bulk crystals in HSE06, plus any spin–orbit shift from r²SCAN in VASP, lined up by the atoms' potentials in each slab's middle, and followed to the interface along any field there.", "check_against_measurements": {"summary": "The valence offsets were compared with published measurements on 103 pairs, whatever face was measured, and the conduction offsets on 40, many of them derived from measured gaps. They were 0.91 and 0.93 eV off (root mean square). Half of the valence offsets were within 0.38 eV, but 19 missed by over 1 eV, and the worst by 3.9 eV. Sorted afterwards, those with a face that is said to be made neutral by a partly filled plane, or with a warning of a field, did no better than predicting no change, and those with a gap of over 6 eV were about 1.2 eV off. The work and the dipole are unchecked. About a fifth of the library was added after this comparison: most of its magnets, ordered alloys and semimetals, every crystal of over 24 atoms, and those with Pr, Nd or a noble gas.", "properties": {"valence offset": {"bar": "missed, with a mean error in a change of 0.92 eV, against a bar of 0.35 and 1.76 for predicting no change", "least_change_taken_as_resolved": "0.95 eV"}, "conduction offset": {"bar": "missed, with a mean error in a change of 0.70 eV, against a bar of 0.35 and 1.42 for predicting no change", "least_change_taken_as_resolved": "0.95 eV"}}}, "known_limit": "Our DFT code often warns that a k-mesh, which is shifted off Γ, lacks the crystal's symmetry. For 107 bulk crystals with that warning, the HSE06 gaps were within 0.1 eV of VASP's. Its effect on the slabs is untested.", "warnings": ["Nothing tests how far the two crystals would react in time, or whether this interface could be grown. Other faces, endings or oxygen contents can give very different values."], "substrate": {"formula": "AgAlO2", "space_group": "P6_3/mmc", "lattice_lengths_A": [2.869, 2.869, 12.224], "face": "(10-10)", "cells_in_the_ending": 1, "outer_planes_before_relaxing": "AgO₂, Al₂ at 0.8 Å, AgO₂ at 1.7 Å, AgO₂ at 2.5 Å", "on_the_relaxed_bare_face": "each element's outermost atom lies at a depth of 0.0 Å for Ag, 0.2 Å for O and 1.0 Å for Al", "hse06_gap_eV": 2.88, "r2scan_rvv10_gap_without_spin_orbit_coupling_eV": 1.92, "spin_orbit_coupling_included": true, "bare_ionisation_energy_eV": 6.54, "bare_electron_affinity_eV": 3.66}, "film": {"formula": "Sr2NBr", "space_group": "R-3m", "lattice_lengths_A": [3.923, 3.923, 21.849], "face": "(10-14)", "cells_in_the_ending": 1, "outer_planes_before_relaxing": "SrNBr, Sr at 0.5 Å, SrNBr at 3.1 Å", "on_the_relaxed_bare_face": "each element's outermost atom lies at a depth of 0.0 Å for Br, 0.1 Å for Sr and 0.4 Å for N", "note": "The lattice lengths are the unstrained crystal's, and the bare levels the strained film's.", "hse06_gap_eV": 2.88, "r2scan_rvv10_gap_without_spin_orbit_coupling_eV": 2.2, "spin_orbit_coupling_included": true, "bare_ionisation_energy_eV": 3.9, "bare_electron_affinity_eV": 1.03}, "fit": "3 cells of Sr₂NBr(10-14) on 3 of AgAlO₂(10-10), with [20-2-1] along [1-210], in 105.2 Å² and 276 atoms; the film is strained by +3.9% and +0.4% in the plane and −0.7% along its normal", "values": {"valence_offset_eV": 2.03, "conduction_offset_eV": 2.03, "work_of_separation_J_per_m2": 0.89, "shortest_distance_across_A": 2.18, "interface_dipole_eV": -0.61, "alignment": "staggered (type II), with the lower conduction edge in AgAlO₂ and the higher valence edge in Sr₂NBr"}, "standard_errors": {}, "definitions": {"valence_offset_eV": "The film's valence edge less the substrate's.", "conduction_offset_eV": "The film's conduction edge less the substrate's.", "work_of_separation_J_per_m2": "The energy to part the interface into two relaxed slabs, with the film still strained.", "shortest_distance_across_A": "The shortest distance between an atom of the substrate and one of the film.", "interface_dipole_eV": "How far joining raises the film's levels against the substrate's, from where a common vacuum level puts them."}, "search": ["the learned potential PET-MAD, with D3's dispersion, relaxed 32 placings, and has a work of separation of 1.01 J/m² for this one", "AgAlO₂ ends, before relaxing and in one cell of its face, in AgO₂, Al₂ at 0.8 Å, AgO₂ at 1.7 Å, AgO₂ at 2.5 Å", "Sr₂NBr ends, before relaxing and in one cell of its face, in SrNBr, Sr at 0.5 Å, SrNBr at 3.1 Å"], "other_endings": [], "bonding": "shortest distance across 2.18 Å (N–Ag, the film's atom first); contacts within 1.17 times their covalent radii and 0.7 Å of both atoms' shortest: N–Ag 1.0 per nm² at 2.18 Å, Sr–O 5.7 per nm² at 2.60–2.71 Å, Br–Ag 1.9 per nm² at 2.88–2.94 Å, Sr–Al 1.9 per nm² at 3.25 Å", "structure": {"cell_A": [[8.608, 0.0, 0.0], [0.0, 12.224, 0.0], [0.0, 0.0, 53.76]], "symbols": "Ag O O Al Al Ag O O Ag O O Al Al Ag O O Ag O O Al Al Ag O O Ag O O Al Al Ag O O Ag O O Al Al Ag O O Ag O O Al Al Ag O O Ag O O Al Al Ag O O Ag O O Al Al Ag O O Ag O O Al Al Ag O O Ag O O Al Al Ag O O Ag O O Al Al Ag O O Ag O O Al Al Ag O O Ag O O Al Al Ag O O Ag O O Al Al Ag O O Ag O O Al Al Ag O O Ag O O Al Al Ag O O Ag O O Al Al Ag O O Ag O O Al Al Ag O O Ag O O Al Al Ag O O Ag O O Al Al Ag O O Ag O O Al Al Ag O O Ag O O Al Al Ag O O Ag O O Al Al Ag O O Ag O O Al Al Ag O O Sr N Br Sr Sr N Br Sr Sr N Br Sr Sr N Br Sr Sr N Br Sr Sr N Br Sr Sr N Br Sr Sr N Br Sr Sr N Br Sr Sr N Br Sr Sr N Br Sr Sr N Br Sr Sr N Br Sr Sr N Br Sr Sr N Br Sr Sr N Br Sr Sr N Br Sr Sr N Br Sr Sr N Br Sr Sr N Br Sr Sr N Br Sr", "substrate_atoms": 192, "positions_from_the_learned_potential_A": [[0.0, 3.05, 7.33], [8.61, 0.95, 7.51], [8.61, 5.16, 7.51], [1.43, 0.21, 8.35], [1.43, 5.9, 8.35], [2.87, 9.17, 9.05], [2.87, 11.29, 9.05], [2.87, 7.04, 9.05], [1.43, 3.05, 9.93], [1.43, 0.96, 10.04], [1.43, 5.15, 10.04], [8.61, 12.2, 10.8], [8.61, 6.13, 10.8], [1.44, 9.17, 11.59], [1.43, 11.25, 11.62], [1.43, 7.08, 11.62], [0.0, 3.06, 12.43], [0.0, 0.94, 12.46], [8.61, 5.17, 12.46], [1.43, 0.0, 13.28], [1.43, 6.11, 13.28], [2.87, 9.17, 14.11], [2.87, 11.27, 14.11], [2.87, 7.07, 14.11], [1.43, 3.06, 14.94], [1.43, 0.95, 14.94], [1.43, 5.16, 14.94], [0.0, 0.0, 15.76], [0.0, 6.11, 15.76], [1.43, 9.17, 16.59], [1.43, 11.27, 16.59], [1.43, 7.07, 16.59], [0.0, 3.06, 17.42], [0.0, 0.95, 17.42], [0.0, 5.16, 17.42], [1.43, 0.0, 18.25], [1.43, 6.11, 18.25], [2.87, 9.17, 19.08], [2.87, 11.27, 19.08], [2.87, 7.07, 19.08], [1.43, 3.06, 19.91], [1.43, 0.95, 19.91], [1.43, 5.16, 19.91], [0.0, 0.0, 20.73], [0.0, 6.11, 20.73], [1.43, 9.17, 21.56], [1.44, 11.28, 21.58], [1.44, 7.06, 21.58], [0.01, 3.06, 22.39], [0.01, 0.96, 22.41], [0.01, 5.15, 22.41], [1.44, 0.02, 23.2], [1.44, 6.1, 23.2], [2.87, 9.17, 24.03], [2.87, 11.27, 24.05], [2.87, 7.07, 24.05], [1.44, 3.06, 24.95], [1.44, 0.96, 24.98], [1.44, 5.16, 24.98], [8.59, 12.12, 25.62], [8.59, 6.22, 25.62], [1.39, 9.17, 26.55], [1.39, 11.35, 26.58], [1.39, 6.98, 26.58], [2.87, 3.05, 7.33], [2.87, 0.95, 7.51], [2.87, 5.16, 7.51], [4.3, 0.21, 8.35], [4.3, 5.9, 8.35], [5.74, 9.17, 9.05], [5.74, 11.29, 9.05], [5.74, 7.04, 9.05], [4.3, 3.05, 9.93], [4.3, 0.96, 10.04], [4.3, 5.15, 10.04], [2.87, 12.2, 10.8], [2.87, 6.13, 10.8], [4.3, 9.17, 11.59], [4.3, 11.25, 11.62], [4.3, 7.08, 11.62], [2.87, 3.06, 12.43], [2.87, 0.94, 12.46], [2.87, 5.17, 12.46], [4.3, 0.0, 13.28], [4.3, 6.11, 13.28], [5.74, 9.17, 14.11], [5.74, 11.27, 14.11], [5.74, 7.07, 14.11], [4.3, 3.06, 14.94], [4.3, 0.95, 14.94], [4.3, 5.16, 14.94], [2.87, 0.0, 15.76], [2.87, 6.11, 15.76], [4.3, 9.17, 16.59], [4.3, 11.27, 16.59], [4.3, 7.07, 16.59], [2.87, 3.06, 17.42], [2.87, 0.95, 17.42], [2.87, 5.16, 17.42], [4.3, 0.0, 18.25], [4.3, 6.11, 18.25], [5.74, 9.17, 19.08], [5.74, 11.27, 19.08], [5.74, 7.07, 19.08], [4.3, 3.06, 19.91], [4.3, 0.95, 19.91], [4.3, 5.16, 19.91], [2.87, 0.0, 20.73], [2.87, 6.11, 20.73], [4.31, 9.17, 21.56], [4.3, 11.28, 21.58], [4.3, 7.06, 21.58], [2.87, 3.06, 22.41], [2.87, 0.96, 22.43], [2.87, 5.15, 22.43], [4.31, 0.02, 23.22], [4.3, 6.1, 23.22], [5.76, 9.17, 24.11], [5.75, 11.27, 24.04], [5.75, 7.07, 24.04], [4.3, 3.06, 24.95], [4.3, 0.95, 24.99], [4.3, 5.17, 24.99], [2.88, 12.07, 25.71], [2.87, 6.27, 25.71], [4.3, 9.17, 26.59], [4.34, 11.36, 26.62], [4.34, 6.98, 26.62], [5.74, 3.05, 7.33], [5.74, 0.95, 7.51], [5.74, 5.16, 7.51], [7.17, 0.21, 8.35], [7.17, 5.9, 8.35], [0.0, 9.17, 9.05], [8.61, 11.29, 9.05], [8.61, 7.04, 9.05], [7.17, 3.05, 9.93], [7.17, 0.96, 10.04], [7.17, 5.15, 10.04], [5.74, 12.2, 10.8], [5.74, 6.13, 10.8], [7.17, 9.17, 11.59], [7.17, 11.25, 11.62], [7.17, 7.08, 11.62], [5.74, 3.06, 12.43], [5.74, 0.94, 12.46], [5.74, 5.17, 12.46], [7.17, 0.0, 13.28], [7.17, 6.11, 13.28], [8.61, 9.17, 14.11], [8.61, 11.27, 14.11], [8.61, 7.07, 14.11], [7.17, 3.06, 14.94], [7.17, 0.95, 14.94], [7.17, 5.16, 14.94], [5.74, 0.0, 15.76], [5.74, 6.11, 15.76], [7.17, 9.17, 16.59], [7.17, 11.27, 16.59], [7.17, 7.07, 16.59], [5.74, 3.06, 17.42], [5.74, 0.95, 17.42], [5.74, 5.16, 17.42], [7.17, 0.0, 18.25], [7.17, 6.11, 18.25], [8.61, 9.17, 19.08], [8.61, 11.27, 19.08], [8.61, 7.07, 19.08], [7.17, 3.06, 19.91], [7.17, 0.95, 19.91], [7.17, 5.16, 19.91], [5.74, 0.0, 20.73], [5.74, 6.11, 20.73], [7.17, 9.17, 21.56], [7.17, 11.28, 21.57], [7.17, 7.05, 21.57], [5.73, 3.06, 22.4], [5.73, 0.96, 22.41], [5.73, 5.15, 22.41], [7.17, 0.03, 23.19], [7.17, 6.09, 23.19], [8.58, 9.17, 24.08], [8.61, 11.27, 24.01], [8.6, 7.07, 24.01], [7.17, 3.06, 24.91], [7.18, 0.98, 24.88], [7.17, 5.14, 24.88], [5.77, 12.11, 25.67], [5.76, 6.22, 25.67], [7.1, 9.17, 27.0], [7.2, 11.52, 26.64], [7.2, 6.82, 26.64], [3.11, 3.04, 46.42], [4.64, 5.07, 46.03], [0.4, 5.08, 46.43], [6.44, 3.04, 45.97], [4.84, 5.08, 43.57], [6.6, 3.04, 43.38], [2.24, 3.04, 43.39], [8.3, 5.08, 43.16], [6.65, 3.03, 40.78], [8.38, 5.09, 40.53], [4.07, 5.09, 40.52], [1.5, 3.06, 40.26], [8.45, 5.07, 37.92], [1.58, 3.05, 37.66], [5.87, 3.05, 37.66], [3.3, 5.1, 37.4], [1.65, 3.03, 35.06], [3.38, 5.09, 34.8], [7.67, 5.09, 34.8], [5.1, 3.06, 34.53], [3.46, 5.1, 32.14], [5.13, 3.06, 31.99], [0.89, 3.05, 31.98], [6.9, 5.13, 31.74], [5.34, 3.05, 29.38], [7.11, 1.13, 29.34], [2.76, 4.98, 28.98], [0.06, 3.06, 28.93], [3.11, 7.11, 46.42], [4.64, 9.15, 46.03], [0.4, 9.15, 46.43], [6.44, 7.12, 45.97], [4.84, 9.15, 43.57], [6.6, 7.12, 43.38], [2.24, 7.12, 43.39], [8.3, 9.16, 43.16], [6.65, 7.11, 40.78], [8.38, 9.16, 40.53], [4.07, 9.16, 40.52], [1.5, 7.14, 40.26], [8.45, 9.15, 37.92], [1.58, 7.12, 37.66], [5.87, 7.13, 37.66], [3.3, 9.17, 37.4], [1.65, 7.11, 35.06], [3.38, 9.16, 34.8], [7.67, 9.16, 34.8], [5.1, 7.14, 34.53], [3.49, 9.17, 32.15], [5.17, 7.13, 31.98], [0.87, 7.14, 31.93], [6.87, 9.16, 31.62], [5.36, 7.02, 29.06], [7.11, 4.98, 29.34], [2.76, 9.16, 29.17], [0.08, 6.98, 28.79], [3.11, 11.19, 46.42], [4.64, 1.0, 46.03], [0.4, 1.01, 46.43], [6.44, 11.19, 45.97], [4.84, 1.0, 43.57], [6.6, 11.19, 43.38], [2.24, 11.19, 43.39], [8.3, 1.01, 43.16], [6.65, 11.18, 40.78], [8.38, 1.01, 40.53], [4.07, 1.01, 40.52], [1.5, 11.21, 40.26], [8.45, 1.0, 37.92], [1.58, 11.2, 37.66], [5.87, 11.2, 37.66], [3.3, 1.02, 37.4], [1.65, 11.18, 35.06], [3.38, 1.01, 34.8], [7.67, 1.01, 34.8], [5.1, 11.21, 34.53], [3.46, 1.01, 32.14], [5.17, 11.21, 31.98], [0.87, 11.2, 31.93], [6.9, 0.98, 31.74], [5.36, 11.31, 29.07], [7.06, 9.17, 29.2], [2.75, 1.13, 28.98], [0.08, 11.36, 28.78]], "relaxed_positions_A": [[0.0, 3.05, 7.33], [8.61, 0.95, 7.51], [8.61, 5.16, 7.51], [1.43, 0.21, 8.35], [1.43, 5.9, 8.35], [2.87, 9.17, 9.05], [2.87, 11.29, 9.05], [2.87, 7.04, 9.05], [1.43, 3.05, 9.93], [1.43, 0.96, 10.04], [1.43, 5.15, 10.04], [8.61, 12.2, 10.8], [8.61, 6.13, 10.8], [1.44, 9.17, 11.59], [1.43, 11.25, 11.62], [1.43, 7.08, 11.62], [0.0, 3.06, 12.43], [0.0, 0.94, 12.46], [8.61, 5.17, 12.46], [1.43, 0.0, 13.28], [1.43, 6.11, 13.28], [2.87, 9.17, 14.11], [2.87, 11.27, 14.11], [2.87, 7.07, 14.11], [1.43, 3.06, 14.94], [1.43, 0.95, 14.94], [1.43, 5.16, 14.94], [0.0, 0.0, 15.76], [0.0, 6.11, 15.76], [1.43, 9.17, 16.59], [1.43, 11.27, 16.59], [1.43, 7.07, 16.59], [0.0, 3.06, 17.42], [0.0, 0.95, 17.42], [0.0, 5.16, 17.42], [1.43, 0.0, 18.25], [1.43, 6.11, 18.25], [2.87, 9.17, 19.08], [2.87, 11.27, 19.08], [2.87, 7.07, 19.08], [1.43, 3.06, 19.91], [1.43, 0.95, 19.91], [1.43, 5.16, 19.91], [0.0, 0.0, 20.73], [0.0, 6.11, 20.73], [1.43, 9.17, 21.59], [1.44, 11.28, 21.57], [1.44, 7.06, 21.57], [0.0, 3.06, 22.43], [0.01, 0.97, 22.39], [0.01, 5.15, 22.39], [1.44, 0.02, 23.21], [1.44, 6.09, 23.21], [2.87, 9.17, 24.08], [2.87, 11.27, 24.04], [2.87, 7.06, 24.04], [1.44, 3.06, 24.99], [1.44, 0.96, 24.95], [1.44, 5.15, 24.95], [8.59, 12.11, 25.6], [8.59, 6.23, 25.6], [1.37, 9.17, 26.58], [1.38, 11.35, 26.54], [1.38, 6.99, 26.54], [2.87, 3.05, 7.33], [2.87, 0.95, 7.51], [2.87, 5.16, 7.51], [4.3, 0.21, 8.35], [4.3, 5.9, 8.35], [5.74, 9.17, 9.05], [5.74, 11.29, 9.05], [5.74, 7.04, 9.05], [4.3, 3.05, 9.93], [4.3, 0.96, 10.04], [4.3, 5.15, 10.04], [2.87, 12.2, 10.8], [2.87, 6.13, 10.8], [4.3, 9.17, 11.59], [4.3, 11.25, 11.62], [4.3, 7.08, 11.62], [2.87, 3.06, 12.43], [2.87, 0.94, 12.46], [2.87, 5.17, 12.46], [4.3, 0.0, 13.28], [4.3, 6.11, 13.28], [5.74, 9.17, 14.11], [5.74, 11.27, 14.11], [5.74, 7.07, 14.11], [4.3, 3.06, 14.94], [4.3, 0.95, 14.94], [4.3, 5.16, 14.94], [2.87, 0.0, 15.76], [2.87, 6.11, 15.76], [4.3, 9.17, 16.59], [4.3, 11.27, 16.59], [4.3, 7.07, 16.59], [2.87, 3.06, 17.42], [2.87, 0.95, 17.42], [2.87, 5.16, 17.42], [4.3, 0.0, 18.25], [4.3, 6.11, 18.25], [5.74, 9.17, 19.08], [5.74, 11.27, 19.08], [5.74, 7.07, 19.08], [4.3, 3.06, 19.91], [4.3, 0.95, 19.91], [4.3, 5.16, 19.91], [2.87, 0.0, 20.73], [2.87, 6.11, 20.73], [4.31, 9.17, 21.59], [4.3, 11.28, 21.57], [4.3, 7.06, 21.57], [2.87, 3.06, 22.44], [2.87, 0.96, 22.41], [2.87, 5.15, 22.41], [4.31, 0.02, 23.23], [4.3, 6.09, 23.23], [5.76, 9.17, 24.16], [5.74, 11.27, 24.02], [5.74, 7.06, 24.02], [4.31, 3.06, 25.02], [4.31, 0.96, 24.97], [4.31, 5.16, 24.97], [2.88, 12.07, 25.72], [2.88, 6.26, 25.72], [4.3, 9.17, 26.63], [4.34, 11.35, 26.58], [4.34, 6.99, 26.58], [5.74, 3.05, 7.33], [5.74, 0.95, 7.51], [5.74, 5.16, 7.51], [7.17, 0.21, 8.35], [7.17, 5.9, 8.35], [0.0, 9.17, 9.05], [8.61, 11.29, 9.05], [8.61, 7.04, 9.05], [7.17, 3.05, 9.93], [7.17, 0.96, 10.04], [7.17, 5.15, 10.04], [5.74, 12.2, 10.8], [5.74, 6.13, 10.8], [7.17, 9.17, 11.59], [7.17, 11.25, 11.62], [7.17, 7.08, 11.62], [5.74, 3.06, 12.43], [5.74, 0.94, 12.46], [5.74, 5.17, 12.46], [7.17, 0.0, 13.28], [7.17, 6.11, 13.28], [8.61, 9.17, 14.11], [8.61, 11.27, 14.11], [8.61, 7.07, 14.11], [7.17, 3.06, 14.94], [7.17, 0.95, 14.94], [7.17, 5.16, 14.94], [5.74, 0.0, 15.76], [5.74, 6.11, 15.76], [7.17, 9.17, 16.59], [7.17, 11.27, 16.59], [7.17, 7.07, 16.59], [5.74, 3.06, 17.42], [5.74, 0.95, 17.42], [5.74, 5.16, 17.42], [7.17, 0.0, 18.25], [7.17, 6.11, 18.25], [8.61, 9.17, 19.08], [8.61, 11.27, 19.08], [8.61, 7.07, 19.08], [7.17, 3.06, 19.91], [7.17, 0.95, 19.91], [7.17, 5.16, 19.91], [5.74, 0.0, 20.73], [5.74, 6.11, 20.73], [7.17, 9.17, 21.59], [7.17, 11.28, 21.56], [7.17, 7.06, 21.56], [5.74, 3.06, 22.44], [5.73, 0.96, 22.39], [5.73, 5.15, 22.39], [7.17, 0.03, 23.19], [7.17, 6.08, 23.19], [8.58, 9.17, 24.13], [8.61, 11.27, 23.98], [8.61, 7.07, 23.98], [7.18, 3.06, 24.98], [7.18, 0.97, 24.86], [7.18, 5.14, 24.86], [5.77, 12.1, 25.67], [5.77, 6.23, 25.67], [7.09, 9.17, 26.99], [7.2, 11.48, 26.58], [7.2, 6.86, 26.58], [3.12, 3.04, 46.34], [4.65, 5.07, 45.94], [0.41, 5.08, 46.35], [6.45, 3.04, 45.89], [4.85, 5.08, 43.49], [6.61, 3.04, 43.3], [2.25, 3.04, 43.3], [8.31, 5.08, 43.08], [6.66, 3.03, 40.7], [8.39, 5.09, 40.44], [4.08, 5.09, 40.44], [1.51, 3.06, 40.18], [8.46, 5.07, 37.84], [1.59, 3.05, 37.58], [5.88, 3.05, 37.58], [3.31, 5.1, 37.32], [1.66, 3.03, 34.97], [3.39, 5.09, 34.72], [7.68, 5.09, 34.71], [5.11, 3.06, 34.45], [3.44, 5.1, 32.09], [5.14, 3.06, 31.89], [0.89, 3.06, 31.86], [6.9, 5.1, 31.69], [5.3, 3.06, 29.31], [7.07, 1.12, 29.26], [2.74, 4.95, 28.79], [0.03, 3.06, 28.86], [3.12, 7.11, 46.34], [4.65, 9.15, 45.94], [0.41, 9.15, 46.35], [6.45, 7.12, 45.89], [4.85, 9.15, 43.49], [6.61, 7.12, 43.3], [2.25, 7.12, 43.3], [8.31, 9.16, 43.08], [6.66, 7.11, 40.7], [8.39, 9.16, 40.44], [4.08, 9.16, 40.44], [1.51, 7.14, 40.18], [8.46, 9.15, 37.84], [1.59, 7.12, 37.58], [5.88, 7.13, 37.58], [3.31, 9.17, 37.32], [1.66, 7.11, 34.97], [3.39, 9.16, 34.72], [7.68, 9.16, 34.71], [5.11, 7.14, 34.45], [3.47, 9.17, 32.11], [5.16, 7.12, 31.86], [0.88, 7.12, 31.84], [6.88, 9.17, 31.6], [5.31, 7.03, 29.11], [7.07, 4.99, 29.26], [2.73, 9.17, 29.11], [0.06, 6.98, 28.77], [3.12, 11.19, 46.34], [4.65, 1.0, 45.94], [0.41, 1.01, 46.35], [6.45, 11.19, 45.89], [4.85, 1.0, 43.49], [6.61, 11.19, 43.3], [2.25, 11.19, 43.3], [8.31, 1.01, 43.08], [6.66, 11.18, 40.7], [8.39, 1.01, 40.44], [4.08, 1.01, 40.44], [1.51, 11.21, 40.18], [8.46, 1.0, 37.84], [1.59, 11.2, 37.58], [5.88, 11.2, 37.58], [3.31, 1.02, 37.32], [1.66, 11.18, 34.97], [3.39, 1.01, 34.72], [7.68, 1.01, 34.71], [5.11, 11.21, 34.45], [3.44, 1.01, 32.09], [5.16, 11.22, 31.86], [0.88, 11.21, 31.84], [6.9, 1.01, 31.69], [5.31, 11.31, 29.11], [7.05, 9.17, 29.17], [2.74, 1.16, 28.79], [0.06, 11.36, 28.77]], "largest_force_eV_per_A": 0.036}, "run_times": ["structure search with the learned potential PET-MAD and D3 (276 atoms): 851 s on 16 vCPUs (AMD EPYC).", "r²SCAN+rVV10 potentials and edges of a bulk crystal in our DFT code, 2 runs (4 to 8 atoms): 3 to 6 s each on 16 vCPUs (AMD EPYC, Intel Xeon).", "HSE06 band edges of a bulk crystal in our DFT code, 2 runs (4 to 8 atoms): 7 to 8 s each on 16 vCPUs (AMD EPYC).", "r²SCAN+rVV10 relaxation of a slab in our DFT code, 3 runs (84 to 276 atoms): 69 to 1,292 s each on 16 vCPUs (AMD EPYC).", "r²SCAN+rVV10 single point of a slab in our DFT code (276 atoms): 364 s on 60 vCPUs (Intel Xeon).", "r²SCAN+rVV10 single point of a slab in our DFT code, 2 runs (84 to 192 atoms): 31 to 188 s each on 16 vCPUs (AMD EPYC)."]}